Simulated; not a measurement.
{"formula": "Ba14Sn3As12", "space_group": "R3", "property": "effective masses", "method": {"name": "r²SCAN+rVV10 without spin–orbit coupling or phonons, as the bare bands' conductivity masses, averaged over each edge's carriers at 300 K", "program": "The DFT code and BoltzTraP2 26.3.1"}, "notes": ["A carrier's mass is the harmonic mean over directions.", "The distance to the next band is the least at one k-point, among the states within 0.1 eV of the edge.", "A density-of-states mass gives the effective density of states at 300 K, and can lie under the conductivity mass where a band isn't parabolic.", "Spin–orbit coupling on its heavy atoms can change the masses markedly.", "Coordinates of k are in the reciprocal axes of the conventional cell.", "The remaining notes are on the crystal's structure and ground state.", "The gap in r²SCAN+rVV10 is typically 20 to 30% too narrow, by our tests."], "caution": "Some of these results are doubtful; see the notes after them.", "structure": {"cell": {"a": 13.644, "c": 18.147}, "sites": [["Ba", "3a", 0, 0, 0], ["Ba", "3a", 0, 0, 0.2127], ["Ba", "9b", 0.04, 0.4406, 0.825], ["Ba", "9b", 0.0485, 0.5983, 0.0879], ["Ba", "9b", 0.0472, 0.5978, 0.5833], ["Ba", "9b", 0.0669, 0.2551, 0.6778], ["Sn", "3a", 0, 0, 0.3987], ["Sn", "3a", 0, 0, 0.5584], ["Sn", "3a", 0, 0, 0.7961], ["As", "9b", 0.1592, 0.7087, 0.7682], ["As", "9b", 0.1731, 0.4628, 0.5254], ["As", "9b", 0.1721, 0.7137, 0.2587], ["As", "9b", 0.1726, 0.4686, 0.0099]], "relaxed_in": "r²SCAN+rVV10", "starting_structure": "a guess, made by putting other elements into another crystal's structure, and relaxing or resizing it with learned potentials"}, "values": {"electron_mass_mₑ": 4.8, "electron_masses_by_direction_mₑ": {"in the ab plane": 4.9, "along c": 4.6}, "electron_density_of_states_mass_mₑ": 7.1, "effective_density_of_conduction_states_at_300_K_per_cm3": 4.8e+20, "conduction_bottom_at": "zone-boundary point k = (0.5, 0, 0.5)", "distance_to_the_next_conduction_band_eV": 0.04, "hole_mass_mₑ": 13, "hole_masses_by_direction_mₑ": {"in the ab plane": 14, "along c": 10}, "hole_density_of_states_mass_mₑ": 9.8, "effective_density_of_valence_states_at_300_K_per_cm3": 7.7e+20, "valence_top_at": "zone-boundary point k = (0, 0.5, 1)", "distance_to_the_next_valence_band_eV": 0.0}, "ground_state": {"method": "r²SCAN+rVV10", "program": "dft", "energy_above_hull_meV_per_atom": 0, "magnetic_order": "none"}, "notes_on_the_results": {"on_the_method": {"known_error": "We have no test on bands as narrow as its electrons' and holes', whose masses depend strongly on the functional, and whose real carriers often hop as small polarons."}}, "run_times": {"this_property": ["r²SCAN+rVV10 single point with band energies, 7 runs (29 atoms, 3×3×3 k-mesh): from 17 s (bands at 1 k-point) to 5.4 min (bands at 320 k-points) on 16 vCPUs (AMD EPYC), summing to 17 min.", "BoltzTraP2, band interpolation and Boltzmann transport (29 atoms, 11 bands, 387 irreducible k-points): 9 s on 4 vCPUs (AMD EPYC).", "Together these used 4.6 vCPU-hours."]}}